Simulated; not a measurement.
{"series": "Core-level shifts of the host's atoms around a guest on a site of Zn next to Si on a site of Zn in wurtzite ZnO", "what_changes": "the guest and the charge, and with them at times the shape or the kind of site", "about": "These values are gathered from the members' own records, and the series may have further members that aren't given here. A pair of members is compared in the methods that have both. The methods disagree on it if two put it in opposite orders, each by more than any stated margin, and it's otherwise too close to tell if one is within that margin. Signs are counted likewise. A percentage is null where the mean size is within the margin. Agreement between methods doesn't show that they're right.", "quantities": [{"quantity": "the O 1s shift of any O that is bonded to H, or else of the defect's own O, or else of the one whose bonds it changes most, or if our count of bonds finds none, of the one within 5.5 Å that has the largest initial-state shift, against its own site in the perfect crystal (or, if it's on none, the mean of the sites), in eV", "methods_and_checks": ["Each is a ΔSCF shift in VASP, with a whole core hole, on r²SCAN's structure in a cell of 140 sites, and is positive for a higher binding energy. A small v is a vacancy. This method missed its lab check: r²SCAN's shifts of hosts' atoms were a mean 56% off those measured for the same bonds at surfaces, at interfaces and in films, mostly too large at charged defects and too small at neutral ones, and its shifts of guests were 89% off. That of Si–H in silicon had the wrong sign, and no metal's line was checked."], "members": [{"member": "Ag_Zn–Si_Zn(+1)", "note": "The O is on or near a site of its own, 1.7 Å from the nearest part of the defect, and has 1 Si at 1.66 Å and 3 Zn at 2.13 to 2.17 Å.", "r²SCAN": 1.71, "HSE06": 1.81, "PBEsol": 1.56}, {"member": "Cu_Zn–Si_Zn(+1)", "note": "The O is on or near a site of its own, 1.6 Å from the nearest part of the defect, and has 1 Si at 1.63 Å and 2 Zn at 2.03 to 2.04 Å.", "r²SCAN": 1.18, "HSE06": 1.22, "PBEsol": 1.07}, {"member": "Li_Zn–Si_Zn(+1)", "note": "The O is on or near a site of its own, 1.6 Å from the nearest part of the defect, and has 1 Si at 1.64 Å, 2 Zn at 2.06 Å and 1 Li at 2.22 Å.", "r²SCAN": 1.45, "HSE06": 1.5, "PBEsol": 1.31}, {"member": "Mg_Zn–Si_Zn(+2)", "note": "The O is on or near a site of its own, 1.7 Å from the nearest part of the defect, and has 1 Si at 1.67 Å, 1 Mg at 2.06 Å and 2 Zn at 2.15 Å.", "r²SCAN": 2.21, "HSE06": 2.31, "PBEsol": 2.03}, {"member": "Na_Zn–Si_Zn(+1)", "note": "The O is on or near a site of its own, 1.6 Å from the nearest part of the defect, and has 1 Si at 1.63 Å, 2 Zn at 2.07 to 2.09 Å and 1 Na at 2.26 Å.", "r²SCAN": 1.45, "HSE06": 1.51, "PBEsol": 1.3}], "agreement": {"margin": 0.1, "all methods": {"on_each_member's_sign": {"agree": 5, "disagree": 0}, "on_each_pair's_order": {"agree": 9, "disagree": 0, "too_close_to_tell": 1}}, "HSE06 against r²SCAN": {"on_each_member's_sign": {"agree": 5, "disagree": 0}, "on_each_pair's_order": {"agree": 9, "disagree": 0, "too_close_to_tell": 1}, "mean_difference": 0.07, "mean_absolute_difference_as_percent_of_the_mean_size": 4.4, "mean_absolute_difference_in_changes_between_members_as_percent_of_their_mean_size": 7.3}, "PBEsol against r²SCAN": {"on_each_member's_sign": {"agree": 5, "disagree": 0}, "on_each_pair's_order": {"agree": 9, "disagree": 0, "too_close_to_tell": 1}, "mean_difference": -0.146, "mean_absolute_difference_as_percent_of_the_mean_size": 9.1, "mean_absolute_difference_in_changes_between_members_as_percent_of_their_mean_size": 6.5}}}]}